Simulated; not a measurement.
{"formula": "Y3GeC", "space_group": "Pnma", "property": "plasma frequency and Fermi velocity", "method": {"name": "r²SCAN", "program": "The DFT code and BoltzTraP2 26.3.1", "known_error": "In our tests on 28 metals, its plasma frequencies missed the measured ones by 13% in the median and were mostly too high, most of all in the magnets Fe and FeSn, at 1.7 and 2.6 times the measured."}, "notes": ["BoltzTraP2 interpolated the bands from 576 irreducible k-points. The sums over the Fermi surface are at 300 K, without spin–orbit coupling. The plasma frequency is Drude's, unscreened. All electrons are taken to have one mean free path λ, which isn't calculated. Correlations that make electrons heavier are left out.", "These are the figures of the magnetic order that is given, and can change much with that order."], "caution": "The crystal's structure or ground state is in some doubt; see the notes after the results.", "structure": {"cell": {"a": 7.134, "b": 9.623, "c": 6.514}, "sites": [["Y", "4c", 0.0303, 0.25, 0.0945], ["Y", "8d", 0.1931, 0.0456, 0.6886], ["Ge", "4c", 0.4203, 0.25, 0.9635], ["C", "4a", 0, 0, 0]], "relaxed_in": "r²SCAN", "starting_structure": "a guess, made by putting other elements into another crystal's structure, and relaxing or resizing it with learned potentials"}, "values": {"plasma_frequency_eV": 1.66, "rms_fermi_velocity_1e5_m_per_s": 2.26, "resistivity_times_mean_free_path_1e-16_ohm_m2": 44.3, "lowest_plasma_frequency_eV": 1.51, "highest_plasma_frequency_eV": 1.78, "resistivity_times_mean_free_path_along_best_axis_1e-16_ohm_m2": 38.3, "resistivity_times_mean_free_path_along_worst_axis_1e-16_ohm_m2": 56.5, "spin_polarisation_of_current_percent": 74}, "ground_state": {"method": "r²SCAN", "program": "dft", "energy_above_hull_meV_per_atom": 14, "magnetic_order": "ferromagnetic"}, "notes_on_the_results": {"notes": ["The plasma frequency is 1.78 eV along c, 1.68 along b and 1.51 along a, with a root mean square of 1.66.", "The resistivity times λ is 38.3 × 10⁻¹⁶ Ω m² along c, 41.8 along b and 56.5 along a, with a harmonic mean of 44.3.", "The mean plasma frequency is 1.55 eV for the majority spin and 0.60 eV for the minority spin, which add in squares. In these sums the two spins have 0.43 and 0.03 states per eV and atom, with root-mean-square velocities of 2.19 and 2.98 × 10⁵ m/s. With one relaxation time, the current's spin polarisation is 74%, in favour of the majority spin.", "The remaining notes are on the crystal's structure and ground state.", "Learned potentials relaxed some other structures of this formula and put them higher, and DFT didn't calculate them, so one may still be lower.", "DFT often gives a metal weak moments that the real one lacks, so this one's may not be real."]}, "run_times": {"this_property": ["r²SCAN single point with band energies, 7 runs (20 atoms, 200 k-points, spin-polarised): from 45 s (bands at 42 k-points) to 2.2 min (bands at 576 k-points) on 16 vCPUs (AMD EPYC), summing to 9.6 min.", "BoltzTraP2, band interpolation and Boltzmann transport, 4 runs (20 atoms, 14 bands): from 4 s (42 irreducible k-points) to 5 s (576 irreducible k-points) on 4 vCPUs (Intel Xeon), summing to 17 s.", "Together these used 2.6 vCPU-hours."]}}